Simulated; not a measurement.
{"material": "Pmc2₁ AlGaN₂(010) [wurtzite (10-10)] on I4₁/amd TbPO₄(110)", "family": "junctions of semiconductors and insulators", "design": {"substrate": "TbPO4", "film": "AlGaN2", "fit": 1}, "method": "One abrupt interface between two stoichiometric slabs in vacuum, at 0 K, with the film strained to the substrate. Indices are on the axes of each space group's standard setting. Each crystal was relaxed beforehand in r²SCAN+rVV10 in VASP. The learned potential PET-MAD ranked its faces and endings, and with D3 chose the arrangement, and but for magnetic metals and some other magnets set the film's thinning and inner displacements and each slab's far face, which DFT holds as they are. r²SCAN+rVV10 in our DFT code (PAW, 480 eV, dipole correction) relaxed up to 6 Å on each side of the interface, and the same atoms of each slab alone, for up to three pairs of endings. The values are those of the pair with the highest work of separation less the cost of its two cuts, which is the potential's less what the bare slabs gain in DFT. Band edges are those of the unstrained bulk crystals in HSE06, plus any spin–orbit shift from r²SCAN in VASP, lined up by the atoms' potentials in each slab's middle, and followed to the interface along any field there.", "check_against_measurements": {"summary": "The valence offsets were compared with published measurements on 103 pairs, whatever face was measured, and the conduction offsets on 40, many of them derived from measured gaps. They were 0.91 and 0.93 eV off (root mean square). Half of the valence offsets were within 0.38 eV, but 19 missed by over 1 eV, and the worst by 3.9 eV. Sorted afterwards, those with a face that is said to be made neutral by a partly filled plane, or with a warning of a field, did no better than predicting no change, and those with a gap of over 6 eV were about 1.2 eV off. The work and the dipole are unchecked. About a fifth of the library was added after this comparison: most of its magnets, ordered alloys and semimetals, every crystal of over 24 atoms, and those with Pr, Nd or a noble gas.", "properties": {"valence offset": {"bar": "missed, with a mean error in a change of 0.92 eV, against a bar of 0.35 and 1.76 for predicting no change", "least_change_taken_as_resolved": "0.95 eV"}, "conduction offset": {"bar": "missed, with a mean error in a change of 0.70 eV, against a bar of 0.35 and 1.42 for predicting no change", "least_change_taken_as_resolved": "0.95 eV"}}}, "known_limit": "Where our DFT code holds a lanthanide's 4f shell in the core, it uses pslibrary's PAW files with an added f projector. That projector was set by agreement with VASP, so a repeat in VASP isn't wholly independent.", "warnings": ["Under this face, AlGaN₂'s ordered cell has planes with unlike shares of Ga and Al, where a random alloy's are alike. So its bare levels and the values belong to this ordering and ending, and needn't be the alloy's.", "The 4f electrons of Tb are held in the core, as for a trivalent atom, by pslibrary's PAW files with an added f projector that was set by agreement with VASP.", "AlGaN₂ is a small ordered cell, which stands for a crystal whose mixed atoms are usually disordered. Its gap and band edges may differ from a random one's by a few tenths of an eV.", "Nothing tests how far the two crystals would react in time, or whether this interface could be grown. Other faces, endings or oxygen contents can give very different values."], "substrate": {"formula": "TbPO4", "space_group": "I4_1/amd", "lattice_lengths_A": [6.882, 6.882, 6.04], "face": "(110)", "cells_in_the_ending": 1, "outer_planes_before_relaxing": "O₂, TbP at 0.9 Å, O₂ at 1.7 Å, O₂ at 2.4 Å", "on_the_relaxed_bare_face": "each element's outermost atom lies at a depth of 0.0 Å for O, 0.8 Å for P and 1.0 Å for Tb", "hse06_gap_eV": 7.91, "r2scan_rvv10_gap_without_spin_orbit_coupling_eV": 6.7, "spin_orbit_coupling_included": true, "bare_ionisation_energy_eV": 8.93, "bare_electron_affinity_eV": 1.02}, "film": {"formula": "AlGaN2", "space_group": "Pmc2_1", "lattice_lengths_A": [3.141, 5.435, 5.088], "face": "(010)", "cells_in_the_ending": 1, "outer_planes_before_relaxing": "GaN, AlN at 0.9 Å, AlN at 2.7 Å", "on_the_relaxed_bare_face": "each element's outermost atom lies at a depth of 0.0 Å for N, 0.2 Å for Ga and 0.9 Å for Al", "note": "The lattice lengths are the unstrained crystal's, and the bare levels the strained film's.", "hse06_gap_eV": 4.39, "r2scan_rvv10_gap_without_spin_orbit_coupling_eV": 3.55, "spin_orbit_coupling_included": true, "bare_ionisation_energy_eV": 6.76, "bare_electron_affinity_eV": 2.37}, "fit": "2 cells of AlGaN₂(010) on 1 of TbPO₄(110), with [101] along [1-1-1], in 29.4 Å² and 112 atoms; the film is strained by −3.9% and −4.3% in the plane and +2.8% along its normal", "values": {"valence_offset_eV": 2.03, "conduction_offset_eV": -1.49, "work_of_separation_J_per_m2": 0.91, "shortest_distance_across_A": 1.97, "interface_dipole_eV": -0.14, "alignment": "straddling (type I), with the lower conduction edge in AlGaN₂ and the higher valence edge in AlGaN₂"}, "standard_errors": {}, "definitions": {"valence_offset_eV": "The film's valence edge less the substrate's.", "conduction_offset_eV": "The film's conduction edge less the substrate's.", "work_of_separation_J_per_m2": "The energy to part the interface into two relaxed slabs, with the film still strained.", "shortest_distance_across_A": "The shortest distance between an atom of the substrate and one of the film.", "interface_dipole_eV": "How far joining raises the film's levels against the substrate's, from where a common vacuum level puts them."}, "search": ["the learned potential PET-MAD, with D3's dispersion, relaxed 32 placings, and has a work of separation of 0.92 J/m² for this one", "TbPO₄ ends, before relaxing and in one cell of its face, in O₂, TbP at 0.9 Å, O₂ at 1.7 Å, O₂ at 2.4 Å", "AlGaN₂ ends, before relaxing and in one cell of its face, in GaN, AlN at 0.9 Å, AlN at 2.7 Å", "AlGaN₂'s indices are on its ordered cell's axes, and its (010) is the (10-10) face of its parent wurtzite", "the potential has no spin, and was given Y in place of Tb"], "other_endings": [], "bonding": "shortest distance across 1.97 Å (Ga–O, the film's atom first); contacts within 1.17 times their covalent radii and 0.7 Å of both atoms' shortest: Ga–O 3.4 per nm² at 1.97 Å, N–Tb 3.4 per nm² at 2.63 Å", "structure": {"cell_A": [[5.727, 0.0, 0.0], [-2.543, 5.132, 0.0], [0.0, 0.0, 56.0]], "symbols": "O O Tb P O O O O Tb P O O O O Tb P O O O O Tb P O O O O Tb P O O O O Tb P O O O O Tb P O O O O Tb P O O Ga N Al N N Al N Ga Ga N Al N N Al N Ga Ga N Al N N Al N Ga Ga N Al N N Al N Ga Ga N Al N N Al N Ga Ga N Al N N Al N Ga Ga N Al N N Al N Ga Ga N Al N N Al N Ga", "substrate_atoms": 48, "positions_from_the_learned_potential_A": [[4.51, 1.26, 7.51], [-1.32, 3.86, 7.5], [0.32, 5.13, 8.51], [4.46, 2.56, 8.3], [3.18, 2.29, 9.19], [-0.0, 2.85, 9.2], [1.24, 0.35, 10.01], [1.94, 4.79, 10.01], [1.59, 2.57, 10.82], [5.73, 0.0, 10.85], [-0.21, 1.27, 11.7], [3.39, 3.87, 11.7], [0.53, 3.87, 12.41], [2.65, 1.26, 12.41], [-1.27, 2.57, 13.26], [2.86, 0.0, 13.26], [-0.91, 4.77, 14.12], [4.09, 0.36, 14.12], [2.82, 2.93, 14.84], [0.36, 2.2, 14.84], [-0.0, 0.0, 15.7], [1.59, 2.57, 15.7], [1.37, 3.83, 16.55], [1.81, 1.3, 16.55], [4.68, 1.3, 17.28], [-1.49, 3.83, 17.28], [2.86, 0.0, 18.13], [-1.27, 2.57, 18.13], [3.23, 2.2, 18.98], [-0.04, 2.93, 18.98], [1.23, 0.36, 19.71], [1.96, 4.77, 19.71], [1.59, 2.57, 20.56], [0.0, 0.0, 20.56], [-0.22, 1.27, 21.4], [3.4, 3.87, 21.42], [0.54, 3.88, 22.15], [2.61, 1.27, 22.18], [-1.25, 2.57, 22.97], [2.85, 0.0, 23.02], [-0.88, 4.73, 23.91], [4.12, 0.39, 23.81], [2.96, 2.89, 24.62], [0.44, 2.02, 24.5], [5.56, 0.02, 25.47], [1.61, 2.56, 25.34], [1.26, 3.89, 25.93], [1.89, 1.36, 26.31], [0.95, 2.53, 48.26], [2.47, 1.6, 48.5], [2.09, 0.05, 47.62], [1.1, 4.22, 47.48], [1.6, 0.36, 45.78], [0.03, 1.33, 45.67], [4.5, 0.33, 44.77], [2.87, 1.35, 44.77], [0.81, 2.62, 42.92], [2.44, 1.61, 42.9], [2.09, 0.05, 41.96], [1.12, 4.2, 41.9], [1.59, 0.35, 40.19], [0.02, 1.34, 40.13], [4.51, 0.33, 39.19], [2.88, 1.34, 39.17], [0.81, 2.62, 37.33], [2.44, 1.61, 37.31], [2.09, 0.05, 36.37], [1.12, 4.2, 36.31], [1.59, 0.35, 34.6], [0.02, 1.34, 34.54], [4.51, 0.33, 33.6], [2.88, 1.34, 33.58], [0.79, 2.64, 31.72], [2.42, 1.62, 31.75], [2.12, 0.05, 30.83], [1.15, 4.22, 30.71], [1.61, 0.39, 29.05], [0.01, 1.33, 28.95], [4.59, 0.36, 27.89], [2.92, 1.26, 27.97], [2.55, 5.1, 48.26], [-1.67, 4.16, 48.5], [3.68, 2.62, 47.62], [-0.49, 1.65, 47.48], [3.19, 2.93, 45.78], [1.62, 3.89, 45.67], [0.36, 2.9, 44.77], [-1.27, 3.91, 44.77], [4.95, 0.06, 42.92], [-1.69, 4.18, 42.9], [3.68, 2.62, 41.96], [-0.47, 1.64, 41.9], [3.19, 2.92, 40.19], [1.62, 3.9, 40.13], [0.37, 2.9, 39.19], [-1.26, 3.9, 39.17], [4.95, 0.06, 37.33], [-1.69, 4.18, 37.31], [3.68, 2.62, 36.37], [-0.47, 1.64, 36.31], [3.19, 2.92, 34.6], [1.62, 3.9, 34.54], [0.37, 2.9, 33.6], [-1.26, 3.9, 33.58], [4.96, 0.05, 31.75], [-1.69, 4.16, 31.72], [3.66, 2.59, 30.81], [-0.5, 1.63, 30.75], [3.12, 2.88, 28.99], [1.62, 3.95, 28.87], [0.35, 2.9, 28.16], [-1.15, 3.82, 28.37]], "relaxed_positions_A": [[4.51, 1.26, 7.51], [-1.32, 3.86, 7.5], [0.32, 5.13, 8.51], [4.46, 2.56, 8.3], [3.18, 2.29, 9.19], [-0.0, 2.85, 9.2], [1.24, 0.35, 10.01], [1.94, 4.79, 10.01], [1.59, 2.57, 10.82], [5.73, 0.0, 10.85], [-0.21, 1.27, 11.7], [3.39, 3.87, 11.7], [0.53, 3.87, 12.41], [2.65, 1.26, 12.41], [-1.27, 2.57, 13.26], [2.86, 0.0, 13.26], [-0.91, 4.77, 14.12], [4.09, 0.36, 14.12], [2.82, 2.93, 14.84], [0.36, 2.2, 14.84], [0.0, 0.0, 15.7], [1.59, 2.57, 15.7], [1.37, 3.83, 16.55], [1.81, 1.3, 16.55], [4.68, 1.3, 17.28], [-1.49, 3.83, 17.28], [2.86, 0.0, 18.13], [-1.27, 2.57, 18.13], [3.23, 2.2, 18.98], [-0.04, 2.93, 18.98], [1.23, 0.36, 19.71], [1.96, 4.77, 19.71], [1.59, 2.57, 20.56], [0.0, 0.0, 20.56], [-0.23, 1.27, 21.4], [3.4, 3.87, 21.42], [0.54, 3.89, 22.16], [2.6, 1.28, 22.2], [-1.25, 2.57, 22.99], [2.85, 0.0, 23.04], [-0.88, 4.73, 23.92], [4.13, 0.39, 23.82], [2.97, 2.89, 24.66], [0.45, 2.02, 24.5], [5.56, 0.02, 25.51], [1.61, 2.56, 25.37], [1.24, 3.89, 25.94], [1.88, 1.36, 26.33], [0.95, 2.52, 48.3], [2.47, 1.58, 48.54], [2.09, 0.04, 47.66], [1.1, 4.2, 47.51], [1.6, 0.35, 45.82], [0.03, 1.32, 45.71], [4.5, 0.32, 44.81], [2.87, 1.33, 44.81], [0.81, 2.61, 42.96], [2.44, 1.6, 42.94], [2.09, 0.04, 42.0], [1.12, 4.19, 41.94], [1.59, 0.34, 40.23], [0.02, 1.32, 40.17], [4.51, 0.32, 39.23], [2.88, 1.33, 39.21], [0.81, 2.61, 37.37], [2.44, 1.6, 37.35], [2.09, 0.04, 36.41], [1.12, 4.19, 36.35], [1.59, 0.34, 34.64], [0.02, 1.32, 34.58], [4.51, 0.32, 33.64], [2.88, 1.33, 33.62], [0.79, 2.63, 31.76], [2.42, 1.61, 31.78], [2.11, 0.05, 30.86], [1.14, 4.22, 30.75], [1.6, 0.39, 29.08], [0.01, 1.33, 28.98], [4.58, 0.35, 27.92], [2.92, 1.25, 28.0], [2.55, 5.09, 48.3], [-1.67, 4.15, 48.54], [3.68, 2.61, 47.66], [-0.49, 1.64, 47.51], [3.19, 2.91, 45.82], [1.62, 3.88, 45.71], [0.36, 2.89, 44.81], [-1.27, 3.9, 44.81], [4.95, 0.04, 42.96], [-1.69, 4.17, 42.94], [3.68, 2.61, 42.0], [-0.47, 1.63, 41.94], [3.19, 2.91, 40.23], [1.62, 3.89, 40.17], [0.37, 2.88, 39.23], [-1.26, 3.89, 39.21], [4.95, 0.04, 37.37], [-1.69, 4.17, 37.35], [3.68, 2.61, 36.41], [-0.47, 1.63, 36.35], [3.19, 2.91, 34.64], [1.62, 3.89, 34.58], [0.37, 2.88, 33.64], [-1.26, 3.89, 33.62], [4.96, 0.04, 31.78], [-1.69, 4.16, 31.75], [3.65, 2.59, 30.84], [-0.5, 1.62, 30.78], [3.11, 2.87, 29.02], [1.61, 3.94, 28.9], [0.33, 2.9, 28.17], [-1.16, 3.82, 28.39]], "largest_force_eV_per_A": 0.055}, "run_times": ["structure search with the learned potential PET-MAD and D3 (112 atoms): 238 s on 16 vCPUs (AMD EPYC).", "r²SCAN+rVV10 potentials and edges of a bulk crystal in our DFT code, 2 runs (8 to 12 atoms): 5 s each on 16 vCPUs (AMD EPYC).", "HSE06 band edges of a bulk crystal in our DFT code (12 atoms): 36 s on 16 vCPUs (AMD EPYC).", "HSE06 band edges of a bulk crystal in our DFT code (8 atoms): 7 s on 16 vCPUs (AMD EPYC).", "r²SCAN+rVV10 relaxation of a slab in our DFT code, 3 runs (48 to 112 atoms): 75 to 302 s each on 16 vCPUs (Intel Xeon).", "r²SCAN+rVV10 single point of a slab in our DFT code, 3 runs (48 to 112 atoms): 39 to 99 s each on 16 vCPUs (Intel Xeon)."]}